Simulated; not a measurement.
{"formula": "Sc11Si10", "space_group": "I4/mmm", "property": "Bader charges", "method": {"name": "r²SCAN, with Bader's analysis of the density", "program": "our DFT code", "known_error": "In our tests on over 100 crystals, our DFT code's and VASP's mean charges of an element differed by 0.01 e in the median, and by about 0.3 e at most, in perchlorates, where our DFT code's match a calculation with all the electrons."}, "notes": ["Sites are numbered by element in the order of the structure's list, and are given only where an element's atoms differ by 0.05 e or more.", "A Bader charge is not an oxidation state: in a salt it's usually smaller, and in an alloy it also counts how the atoms share the space.", "Our own script averages the atoms' charges, and gives any maximum of the density on a bond between two like atoms of a non-metal or metalloid to those atoms.", "Electrons between the atoms, as in an electride, count as an atom's unless the density has a maximum there."], "structure": {"cell": {"a": 10.12, "c": 15.104}, "sites": [["Sc", "4e", 0, 0, 0.3371], ["Sc", "8h", 0.1812, 0.1812, 0], ["Sc", "16n", 0, 0.2517, 0.1883], ["Sc", "16n", 0, 0.3236, 0.3972], ["Si", "4d", 0, 0.5, 0.25], ["Si", "4e", 0, 0, 0.109], ["Si", "8h", 0.3813, 0.3813, 0], ["Si", "8i", 0.3667, 0, 0], ["Si", "16m", 0.2086, 0.2086, 0.3186]], "relaxed_in": "r²SCAN", "starting_structure": "a guess, made by putting other elements into another crystal's structure, and relaxing or resizing it with learned potentials"}, "values": {"mean_charges_e": {"Sc": 1.49, "Si": -1.64}, "charges_of_unlike_sites_e": {"Sc1": 1.48, "Sc2": 1.52, "Sc3": 1.51, "Sc4": 1.46, "Si1": -1.98, "Si2": -2.12, "Si3": -1.0, "Si4": -1.91, "Si5": -1.63}, "mean_basin_volumes_Å3": {"Sc": 11.6, "Si": 25.9}}, "ground_state": {"method": "r²SCAN", "program": "our DFT code", "energy_above_hull_meV_per_atom": 51, "magnetic_order": "none"}, "run_times": {"this_property": ["Our DFT code, r²SCAN single point with Bader charges (42 atoms, 5×5×5 k-mesh): 33 s on 16 vCPUs (AMD EPYC)."]}}